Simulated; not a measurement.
{"reaction": "ZnCl2 + SiCl2 → Zn(SiCl3)Cl", "what": "Insertion in the gas: SiCl2 inserts into the Zn–Cl bond.", "about": "One reaction of two uncharged molecules in the gas. The first is a precursor for atomic layer or chemical vapour deposition, a fragment of one or the product of its earlier exchanges, and the other a co-reactant, etchant, by-product or radical that it may meet. Such reactions run where doses overlap, and are only analogues of those on a surface. The reaction was listed by rule, so the same pair may react faster in another way, and its molecules may never have been made. Each is taken as a monomer, though some, such as BH3 and many of Al's, dimerise. Formulas show which atoms are joined, and no multiple bonds.", "method": {"program": "PySCF 2.15.1, in Gaussian basis sets with density fitting. Elements beyond Kr have scalar-relativistic core potentials, and lighter ones no relativity.", "search": "The learned potential OrbMol-v2 searched each molecule's shapes, conformers and spins. It sought the path from random guesses with the bonds half made, and by drawing the free molecules together, and followed each saddle down on both sides. Isomers of one complex are taken to interconvert freely.", "structures": "The lowest few forms of each molecule and the lowest path's saddles were relaxed in ωB97X-D3(BJ), in def2-TZVP with def2-SVP on C and H. So were that path's intermediates, and the reactants' complex and the deepest one where the potential binds them by over 34 kJ/mol, in one whole spin. That functional also gave the harmonic vibrations (by finite differences), the dipoles, the Mayer bond orders and the Hirshfeld charges, whose free atoms are spherical, spin-restricted Hartree–Fock ones.", "energies": "Single points on those structures in def2-TZVPD, with no counterpoise correction. ωB97M-V is the main method, and each molecule has the spin that is lowest in it. Open shells are unrestricted, and so is a singlet saddle, pair's complex or molecule with a partly filled d shell, where ωB97X-D3(BJ) finds that lower. Those states were tested for stability only in that functional, from which the others start. The d⁰ molecules of Cr, Ru and Os were tested too, unless a doubt says otherwise, but are taken as open shells only where all four functionals prefer that by 8 kJ/mol or more, since exact exchange favours it. Other singlet molecules are restricted and untested. r²SCAN has no exact exchange, and usually puts barriers too low. Spin–orbit coupling is left out, but for the levels of free O, OH and halogen atoms, which are from separate first-order PBE0 runs in our DFT code.", "CCSD(T)": "On restricted Hartree–Fock orbitals with a frozen core, in def2-TZVPP, plus MP2's change on going to def2-QZVPP. It isn't extrapolated to a complete basis. Transition metals' outer s and p shells, and the d shells of Ga to Br and In to I, are correlated in these valence bases with no counterpoise correction, which overbinds their saddles and complexes (by up to 26 kJ/mol, or 39%, in a few tests in MP2).", "thermal_terms": "Ideal gases at 1 bar, of rigid rotors with unscaled harmonic vibrations, each in one conformer. The entropy of modes under about 100 cm⁻¹ is damped by Grimme's formula. All the methods share these terms.", "rates": "Transition-state theory from the free reactants over each saddle, with Eckart's tunnelling. That is in series with their meeting, as hard spheres 5 Å across, and with the products' parting, by detailed balance with such a meeting (or for a single product, with its falling apart at kT/h). They're forward rates, in the limit of high pressure, with any complex in a steady state. An error of 10 kJ/mol changes one eightfold at 300 °C. The shared entropies' error can be tenfold too, and isn't in the spread."}, "known_errors": ["Against measurements on small molecules, ωB97M-V missed three of our five marks. Its reaction enthalpies are off by 7 kJ/mol on average (8%) in 27 cases with no transition metal, which passed, and by 20 (24%) in 14 with one, which missed. Its 16 rates of abstraction are off threefold on average, which passed. Its 12 other rates are off twentyfold, and their changes between like cases by 106%, which missed. The worst are its only two of transition metals: Ti(NMe2)4 with NH3 is ten million times too slow, for no known reason, and Fe(CO)4 with H2, which changes spin, 20,000 times too fast. Its 20 activation energies are off by 7 kJ/mol (42%), which missed. In that order CCSD(T), which lacks that Ti case, is off by 6%, 16%, elevenfold, eightfold and 21%. Four more cases have no calculated rate. Nearly all the rates are of silanes and germanes, and none is of Mo, W, Ru, Rh or Ir, nor of an exchange between centres, a silylation, an addition to an oxo or a transfer of O.", "In 47 random cases with a rate, most of them small, a separate search from other random starts gave one over ten times higher in 1 (2%), by 300,000 times, and over ten times lower in 2.", "DFT refines only the potential's lowest saddle for a stage, unless that fails. "], "molecules": {"ZnCl2": {"spin": "singlet", "reacting_bonds": ["Zn–Cl 2.08 Å, order 1.10"], "charges_e": ["Zn +0.56"], "dipole_D": 0.03, "symmetry_number": 2}, "SiCl2": {"spin": "singlet", "dipole_D": 0.89, "symmetry_number": 2}, "Zn(SiCl3)Cl": {"spin": "singlet", "reacting_bonds": ["Zn–Si 2.33 Å, order 0.90", "Si–Cl 2.04 Å, order 1.19"], "charges_e": ["Zn +0.45", "Si +0.19"], "dipole_D": 0.49, "symmetry_number": 3}}, "the_parted_bond_in_the_product": "Zn–Cl 3.61 Å, order 0.04", "reaction_enthalpy_at_298_K_kJ_mol": {"ωB97M-V": -135.8, "PW6B95-D3(BJ)": -142.2, "PBE0-D3(BJ)": -156.6, "r²SCAN-D4": -159.0, "CCSD(T)": -137.4, "range": "23.2 kJ/mol, 16% of their mean size", "signs": "agree"}, "of_which_zero_point_kJ_mol": 6.0, "reaction_entropy_at_298_K_J_mol_K": -156.4, "ωB97M-V_reaction_free_energy_at_1_bar_kJ_mol": {"100 °C": -76.8, "200 °C": -60.4, "300 °C": -44.1, "400 °C": -27.7}, "paths": [{"whole_spin": "singlet", "tries": 64, "path": "The lowest found. A lower one may exist.", "stages": [{"no_barrier": "On the potential the free reactants can fall together into the product with no barrier. ωB97X-D3(BJ) single points at 26 places on that approach, from +0 to -173 kJ/mol over those molecules in their lowest spins, show none over 4 kJ/mol, though one between two of them wouldn't show, and that functional and basis tend to bind more than ωB97M-V does."}], "lowest_complexes_found": [{"what": "the reactants' complex", "enthalpy_over_the_free_reactants_at_298_K_kJ_mol": {"ωB97M-V": -77.1, "PW6B95-D3(BJ)": -85.9, "PBE0-D3(BJ)": -83.4, "r²SCAN-D4": -82.3, "range": "8.8 kJ/mol, 11% of their mean size", "signs": "agree"}, "entropy_at_298_K_J_mol_K": -156.8, "parting": ["Zn–Cl 2.42 Å, order 0.44"], "forming": ["Zn–Si 2.91 Å, order 0.04", "Si–Cl 2.25 Å, order 0.82"], "other_bonds_between_the_two": ["Zn–Cl 2.42 Å, order 0.44", "Zn–Cl 2.42 Å, order 0.44"], "charge_on_the_first_reactants_atoms_e": 0.01}]}], "rates": {"no_saddle": "The methods enter only by the reaction's free energy, so their agreement says nothing of the rate's error.", "°C": [100, 200, 300, 400], "log10_rate_constant_cm3_per_molecule_and_s": {"hard spheres": [-9.5, -9.5, -9.4, -9.4]}, "ωB97M-V_log10_chance_per_collision": [0.0, 0.0, 0.0, 0.0], "ωB97M-V_limited_at_300_°C_by": "the reactants' meeting, so this is only a ceiling, and the need to line up can make the real rate far lower"}, "doubts": ["A single product has to lose its energy in collisions, so at a reactor's low pressure the rate can be far lower, or the product may fall apart in another way."], "run_times": ["search over shapes, conformers and spins, with the learned potential OrbMol-v2, 3 runs (3 to 6 atoms): 10 to 15 s each on 4 vCPUs (AMD EPYC, Intel Xeon).", "ωB97X-D3(BJ) relaxations and vibrations, and single points in four functionals, in PySCF, 2 runs (3 atoms): 63 to 74 s each on 4 vCPUs (AMD EPYC, Intel Xeon).", "ωB97X-D3(BJ) relaxations and vibrations, and single points in four functionals, in PySCF (6 atoms): 205 s on 8 vCPUs (AMD EPYC).", "search for a reaction's path, with the learned potential OrbMol-v2 (6 atoms): 119 s on 16 vCPUs (AMD EPYC).", "ωB97X-D3(BJ) single points along a path, in PySCF (6 atoms): 203 s on 8 vCPUs (AMD EPYC).", "ωB97X-D3(BJ) relaxation of a complex, its vibrations, and single points in four functionals, in PySCF (6 atoms): 233 s on 8 vCPUs (AMD EPYC).", "CCSD(T) in a triple-zeta basis, and MP2 in that and a quadruple-zeta one, in PySCF, 2 runs (3 atoms): 32 to 117 s each on 4 vCPUs (AMD EPYC, Intel Xeon).", "CCSD(T) in a triple-zeta basis, and MP2 in that and a quadruple-zeta one, in PySCF (6 atoms): 963 s on 16 vCPUs (Intel Xeon)."]}